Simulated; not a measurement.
{"series": "The cleavage of hcp crystals on (0 0 0 1), with S on their sites, 1 in 4 cells", "what_changes": "the crystal", "about": "These values are gathered from the members' own records, and the series may have further members that aren't given here. A pair of members is compared in the methods that have both. The methods disagree on it if two put it in opposite orders, each by more than any stated margin, and it's otherwise too close to tell if one is within that margin. Signs are counted likewise. A percentage is null where the mean size is within the margin. Agreement between methods doesn't show that they're right.", "quantities": [{"quantity": "the change in the relaxed work of separation, in eV for each guest", "methods_and_checks": [{"for": ["Co"], "about": "The work of separation is the energy to part the crystal at a cut, per unit area, and so is the sum of the two new faces' energies. The rigid one moves the two sides apart with no atom relaxed, and the traction is its slope with the opening. The relaxed work's change for each guest is the guest's energy on the new face less that in the crystal, which is the segregation energy in Rice and Wang's theory of embrittlement. A negative one weakens the crystal. The number of guests is fixed, as in a fast fracture, and every cell is neutral. PBEsol relaxed a member in VASP 6.6.1 (a patched build), and any other functional is a single point on its structures, strained to its own lattice but for HSE06 and r²SCAN+rVV10. On the cases calculated so far, the main method missed its check against published measurements, most of them taken from abstracts or at second hand: against solutes' measured enthalpies of segregation to elements' surfaces, the sign was right in 63 of 69. The size was off by 85% (0.33 eV) at the median of 30, and typically 1.7 times the measured one, and the order was right in 87% of the pairs whose measurements differ by over 30%."}, {"for": ["Ru"], "about": "The work of separation is the energy to part the crystal at a cut, per unit area, and so is the sum of the two new faces' energies. The rigid one moves the two sides apart with no atom relaxed, and the traction is its slope with the opening. The relaxed work's change for each guest is the guest's energy on the new face less that in the crystal, which is the segregation energy in Rice and Wang's theory of embrittlement. A negative one weakens the crystal. The number of guests is fixed, as in a fast fracture, and every cell is neutral. r²SCAN relaxed a member in VASP 6.6.1 (a patched build), and any other functional is a single point on its structures, strained to its own lattice but for HSE06 and r²SCAN+rVV10. On the cases calculated so far, the main method missed its check against published measurements, most of them taken from abstracts or at second hand: against solutes' measured enthalpies of segregation to elements' surfaces, the sign was right in 63 of 69. The size was off by 85% (0.33 eV) at the median of 30, and typically 1.7 times the measured one, and the order was right in 87% of the pairs whose measurements differ by over 30%."}], "members": [{"member": "Co", "PBEsol": -1.57, "r2SCAN": -2.18, "RPBE": -2.0, "r2SCAN+rVV10": -2.13}, {"member": "Ru", "r2SCAN": -2.42, "PBEsol": -2.31, "RPBE": -2.26, "r2SCAN+rVV10": -2.46}], "agreement": {"margin": 0.03, "all methods": {"on_each_member's_sign": {"agree": 2, "disagree": 0}, "on_each_pair's_order": {"agree": 1, "disagree": 0}}, "r2SCAN against PBEsol": {"on_each_member's_sign": {"agree": 2, "disagree": 0}, "on_each_pair's_order": {"agree": 1, "disagree": 0}, "mean_difference": -0.36, "mean_absolute_difference_as_percent_of_the_mean_size": 18.6, "mean_absolute_difference_in_changes_between_members_as_percent_of_their_mean_size": 67.6}, "RPBE against PBEsol": {"on_each_member's_sign": {"agree": 2, "disagree": 0}, "on_each_pair's_order": {"agree": 1, "disagree": 0}, "mean_difference": -0.19, "mean_absolute_difference_as_percent_of_the_mean_size": 12.4, "mean_absolute_difference_in_changes_between_members_as_percent_of_their_mean_size": 64.9}, "r2SCAN+rVV10 against PBEsol": {"on_each_member's_sign": {"agree": 2, "disagree": 0}, "on_each_pair's_order": {"agree": 1, "disagree": 0}, "mean_difference": -0.355, "mean_absolute_difference_as_percent_of_the_mean_size": 18.3, "mean_absolute_difference_in_changes_between_members_as_percent_of_their_mean_size": 55.4}}}, {"quantity": "the change in the peak of the rigid traction, in per cent", "methods_and_checks": [{"for": ["Co"], "about": "The work of separation is the energy to part the crystal at a cut, per unit area, and so is the sum of the two new faces' energies. The rigid one moves the two sides apart with no atom relaxed, and the traction is its slope with the opening. The relaxed work's change for each guest is the guest's energy on the new face less that in the crystal, which is the segregation energy in Rice and Wang's theory of embrittlement. A negative one weakens the crystal. The number of guests is fixed, as in a fast fracture, and every cell is neutral. PBEsol relaxed a member in VASP 6.6.1 (a patched build), and any other functional is a single point on its structures, strained to its own lattice but for HSE06 and r²SCAN+rVV10. On the cases calculated so far, the main method missed its check against published measurements, most of them taken from abstracts or at second hand: against solutes' measured enthalpies of segregation to elements' surfaces, the sign was right in 63 of 69. The size was off by 85% (0.33 eV) at the median of 30, and typically 1.7 times the measured one, and the order was right in 87% of the pairs whose measurements differ by over 30%."}, {"for": ["Ru"], "about": "The work of separation is the energy to part the crystal at a cut, per unit area, and so is the sum of the two new faces' energies. The rigid one moves the two sides apart with no atom relaxed, and the traction is its slope with the opening. The relaxed work's change for each guest is the guest's energy on the new face less that in the crystal, which is the segregation energy in Rice and Wang's theory of embrittlement. A negative one weakens the crystal. The number of guests is fixed, as in a fast fracture, and every cell is neutral. r²SCAN relaxed a member in VASP 6.6.1 (a patched build), and any other functional is a single point on its structures, strained to its own lattice but for HSE06 and r²SCAN+rVV10. On the cases calculated so far, the main method missed its check against published measurements, most of them taken from abstracts or at second hand: against solutes' measured enthalpies of segregation to elements' surfaces, the sign was right in 63 of 69. The size was off by 85% (0.33 eV) at the median of 30, and typically 1.7 times the measured one, and the order was right in 87% of the pairs whose measurements differ by over 30%."}], "members": [{"member": "Co", "PBEsol": -21.2, "r2SCAN": -30.2, "RPBE": -26.2, "r2SCAN+rVV10": -28.8}, {"member": "Ru", "r2SCAN": -25.5, "PBEsol": -22.7, "RPBE": -25.7, "r2SCAN+rVV10": -24.3}], "agreement": {"margin": 1.0, "all methods": {"on_each_member's_sign": {"agree": 2, "disagree": 0}, "on_each_pair's_order": {"agree": 0, "disagree": 1}}, "r2SCAN against PBEsol": {"on_each_member's_sign": {"agree": 2, "disagree": 0}, "on_each_pair's_order": {"agree": 0, "disagree": 1}, "mean_difference": -5.9, "mean_absolute_difference_as_percent_of_the_mean_size": 26.9, "mean_absolute_difference_in_changes_between_members_as_percent_of_their_mean_size": 413.3}, "RPBE against PBEsol": {"on_each_member's_sign": {"agree": 2, "disagree": 0}, "on_each_pair's_order": {"agree": 0, "disagree": 0, "too_close_to_tell": 1}, "mean_difference": -4.0, "mean_absolute_difference_as_percent_of_the_mean_size": 18.2, "mean_absolute_difference_in_changes_between_members_as_percent_of_their_mean_size": 133.3}, "r2SCAN+rVV10 against PBEsol": {"on_each_member's_sign": {"agree": 2, "disagree": 0}, "on_each_pair's_order": {"agree": 0, "disagree": 1}, "mean_difference": -4.6, "mean_absolute_difference_as_percent_of_the_mean_size": 21.0, "mean_absolute_difference_in_changes_between_members_as_percent_of_their_mean_size": 400.0}}}]}